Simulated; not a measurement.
{"series": "Local modes of C on a site of O paired with another defect, in bixbyite In₂O₃", "what_changes": "the partner, with the pair's charge", "about": "These values are gathered from the members' own records, and the series may have further members that aren't given here. A pair of members is compared in the methods that have both. The methods disagree on it if two put it in opposite orders, each by more than any stated margin, and it's otherwise too close to tell if one is within that margin. Signs are counted likewise. A percentage is null where the mean size is within the margin. Agreement between methods doesn't show that they're right.", "quantities": [{"quantity": "the harmonic wavenumber of the highest local vibrational mode of the defect's light atoms and their neighbours, in cm⁻¹", "methods_and_checks": ["Plane-wave PAW DFT in VASP, by finite displacements, in cells of 64 to 224 sites. Each method relaxes the defect itself, on one fixed lattice. A mode counts as local only outside the host's phonon bands, so a defect with none may still vibrate faster than one whose mode lies in a gap between them. Another method's value is for the mode that is highest in r²SCAN, though it may not be that method's own highest. It's r²SCAN's value times their ratio, which may be from a smaller cell or fewer k-points. A small v is a vacancy. For modes of heavier atoms, r²SCAN passed a check against 45 measured lines in semiconductors, with none in an oxide. It found no mode for one. Its harmonic values of the rest were 2.0% off on average and 9% at worst, and its changes between defects in one host were 8% off, with the right sign in 269 of the 270 that were over 3%. HSE06 was about 2% off, and PBEsol and RPBE 3 to 4% too low."], "members": [{"member": "C_O–v_O(0)", "note": "In r²SCAN it lies 18% above the host's phonon bands. The light atom with the largest share is C (92%), which is nearest to In at 2.11 Å and In at 2.11 Å.", "r²SCAN": 742.0, "HSE06": 751.0, "PBEsol": 720.0, "RPBE": 744.0}, {"member": "C_O–C_O(+2)", "note": "In r²SCAN it lies 198% above the host's phonon bands. The light atom with the largest share is C (50%), which is nearest to C at 1.26 Å and In at 2.27 Å.", "r²SCAN": 1871.0, "HSE06": 1939.0, "PBEsol": 1819.0, "RPBE": 1809.0}, {"member": "C_O–C_O(+4)", "note": "In r²SCAN it lies 124% above the host's phonon bands. The light atom with the largest share is C (66%), which is nearest to O at 1.34 Å and O at 1.34 Å.", "r²SCAN": 1407.0, "HSE06": 1433.0, "PBEsol": 1391.0, "RPBE": 1387.0}, {"member": "C_O–N_O(+3)", "note": "In r²SCAN it lies 142% above the host's phonon bands. The light atom with the largest share is C (67%), which is nearest to N at 1.29 Å and O at 1.32 Å.", "r²SCAN": 1522.0, "HSE06": 1560.0, "PBEsol": 1494.0, "RPBE": 1491.0}, {"member": "C_O–F_O(+1)", "note": "In r²SCAN it lies 14% above the host's phonon bands. The light atom with the largest share is C (74%), which is nearest to O at 1.58 Å and In at 2.12 Å.", "r²SCAN": 715.0, "HSE06": 760.0, "PBEsol": 743.0, "RPBE": 718.0}, {"member": "C_O–F_O(-1)", "note": "In r²SCAN it lies 19% above the host's phonon bands. The light atom with the largest share is C (92%), which is nearest to In at 2.12 Å and In at 2.12 Å.", "r²SCAN": 749.0, "HSE06": 753.0, "PBEsol": 724.0, "RPBE": 752.0}, {"member": "Al_In–C_O(+2)", "note": "In r²SCAN it lies 123% above the host's phonon bands. The light atom with the largest share is C (62%), which is nearest to O at 1.28 Å and O at 1.28 Å. Its form may be metastable in r²SCAN.", "r²SCAN": 1398.0, "HSE06": 1442.0, "PBEsol": 1371.0, "RPBE": 1360.0}, {"member": "Al_In–C_O(+4)", "note": "In r²SCAN it lies 123% above the host's phonon bands. The light atom with the largest share is C (62%), which is nearest to O at 1.28 Å and O at 1.28 Å.", "r²SCAN": 1403.0, "HSE06": 1458.0, "PBEsol": 1351.0, "RPBE": 1379.0}, {"member": "C_O–Ti_In(+1)", "note": "In r²SCAN it lies 31% above the host's phonon bands. The light atom with the largest share is C (74%), which is nearest to O at 1.51 Å and Ti at 1.94 Å.", "r²SCAN": 825.0, "HSE06": 871.0, "PBEsol": 838.0, "RPBE": 827.0}, {"member": "C_O–Ti_In(+2)", "note": "In r²SCAN it lies 63% above the host's phonon bands. The light atom with the largest share is C (58%), which is nearest to O at 1.39 Å and Ti at 2.00 Å.", "r²SCAN": 1026.0, "HSE06": 1110.0, "PBEsol": 1059.0, "RPBE": 1024.0}, {"member": "C_O–Zn_In(+3)", "note": "In r²SCAN it lies 114% above the host's phonon bands. The light atom with the largest share is C (67%), which is nearest to O at 1.28 Å and O at 1.29 Å.", "r²SCAN": 1347.0, "HSE06": 1408.0, "PBEsol": 1364.0, "RPBE": 1331.0}, {"member": "C_O–Ga_In(+2)", "note": "In r²SCAN it lies 128% above the host's phonon bands. The light atom with the largest share is C (68%), which is nearest to O at 1.27 Å and O at 1.27 Å.", "r²SCAN": 1432.0, "HSE06": 1490.0, "PBEsol": 1444.0, "RPBE": 1411.0}, {"member": "C_O–Ga_In(+4)", "note": "In r²SCAN it lies 134% above the host's phonon bands. The light atom with the largest share is C (68%), which is nearest to O at 1.27 Å and O at 1.27 Å.", "r²SCAN": 1470.0, "HSE06": 1527.0, "PBEsol": 1474.0, "RPBE": 1453.0}, {"member": "C_O–Ge_In(+3)", "note": "In r²SCAN it lies 121% above the host's phonon bands. The light atom with the largest share is C (67%), which is nearest to O at 1.28 Å and O at 1.29 Å.", "r²SCAN": 1390.0, "HSE06": 1446.0, "PBEsol": 1380.0, "RPBE": 1370.0}, {"member": "C_O–Mo_In(+1)", "note": "In r²SCAN it lies 58% above the host's phonon bands. The light atom with the largest share is C (89%), which is nearest to Mo at 1.78 Å and In at 2.30 Å.", "r²SCAN": 995.0, "HSE06": 1030.0, "PBEsol": 957.0, "RPBE": 978.0}, {"member": "C_O–Mo_In(+3)", "note": "In r²SCAN it lies 104% above the host's phonon bands. The light atom with the largest share is C (74%), which is nearest to O at 1.33 Å and Mo at 1.82 Å.", "r²SCAN": 1280.0, "HSE06": 1396.0, "PBEsol": 1274.0, "RPBE": 1242.0}, {"member": "C_O–Sn_In(0)", "note": "In r²SCAN it lies 18% above the host's phonon bands. The light atom with the largest share is C (90%), which is nearest to Sn at 2.12 Å and In at 2.14 Å.", "r²SCAN": 741.0, "HSE06": 746.0, "PBEsol": 713.0, "RPBE": 736.0}, {"member": "C_O–W_In(+1)", "note": "In r²SCAN it lies 59% above the host's phonon bands. The light atom with the largest share is C (92%), which is nearest to W at 1.83 Å and In at 2.26 Å.", "r²SCAN": 1001.0, "HSE06": 1024.0, "PBEsol": 964.0, "RPBE": 987.0}, {"member": "C_O–W_In(+3)", "note": "In r²SCAN it lies 44% above the host's phonon bands. The light atom with the largest share is C (83%), which is nearest to O at 1.52 Å and W at 1.91 Å.", "r²SCAN": 906.0, "HSE06": 940.0, "PBEsol": 897.0, "RPBE": 898.0}], "agreement": {"margin": 10.0, "all methods": {"on_each_member's_sign": {"agree": 19, "disagree": 0}, "on_each_pair's_order": {"agree": 156, "disagree": 8, "too_close_to_tell": 7}}, "HSE06 against r²SCAN": {"on_each_member's_sign": {"agree": 19, "disagree": 0}, "on_each_pair's_order": {"agree": 159, "disagree": 2, "too_close_to_tell": 10}, "mean_difference": 45.5, "mean_absolute_difference_as_percent_of_the_mean_size": 3.9, "mean_absolute_difference_in_changes_between_members_as_percent_of_their_mean_size": 8.0}, "PBEsol against r²SCAN": {"on_each_member's_sign": {"agree": 19, "disagree": 0}, "on_each_pair's_order": {"agree": 157, "disagree": 5, "too_close_to_tell": 9}, "mean_difference": -12.8, "mean_absolute_difference_as_percent_of_the_mean_size": 2.1, "mean_absolute_difference_in_changes_between_members_as_percent_of_their_mean_size": 7.6}, "RPBE against r²SCAN": {"on_each_member's_sign": {"agree": 19, "disagree": 0}, "on_each_pair's_order": {"agree": 162, "disagree": 0, "too_close_to_tell": 9}, "mean_difference": -17.0, "mean_absolute_difference_as_percent_of_the_mean_size": 1.5, "mean_absolute_difference_in_changes_between_members_as_percent_of_their_mean_size": 4.9}}}]}